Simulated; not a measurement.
{"material": "Pca2₁ CoAsS(010) on P6₃mc InN(10-10)", "family": "junctions of semiconductors and insulators", "design": {"substrate": "InN", "film": "CoAsS", "fit": 1}, "method": "One abrupt interface between two stoichiometric slabs in vacuum, at 0 K, with the film strained to the substrate. Indices are on the axes of each space group's standard setting. Each crystal was relaxed beforehand in r²SCAN+rVV10 in VASP. The learned potential PET-MAD ranked its faces and endings, and with D3 chose the arrangement, and but for magnetic metals and some other magnets set the film's thinning and inner displacements and each slab's far face, which DFT holds as they are. r²SCAN+rVV10 in our DFT code (PAW, 480 eV, dipole correction) relaxed up to 6 Å on each side of the interface, and the same atoms of each slab alone, for up to three pairs of endings. The values are those of the pair with the highest work of separation less the cost of its two cuts, which is the potential's less what the bare slabs gain in DFT. Band edges are those of the unstrained bulk crystals in HSE06, plus any spin–orbit shift from r²SCAN in VASP, lined up by the atoms' potentials in each slab's middle, and followed to the interface along any field there.", "check_against_measurements": {"summary": "The valence offsets were compared with published measurements on 103 pairs, whatever face was measured, and the conduction offsets on 40, many of them derived from measured gaps. They were 0.91 and 0.93 eV off (root mean square). Half of the valence offsets were within 0.38 eV, but 19 missed by over 1 eV, and the worst by 3.9 eV. Sorted afterwards, those with a face that is said to be made neutral by a partly filled plane, or with a warning of a field, did no better than predicting no change, and those with a gap of over 6 eV were about 1.2 eV off. The work and the dipole are unchecked. About a fifth of the library was added after this comparison: most of its magnets, ordered alloys and semimetals, every crystal of over 24 atoms, and those with Pr, Nd or a noble gas.", "properties": {"valence offset": {"bar": "missed, with a mean error in a change of 0.92 eV, against a bar of 0.35 and 1.76 for predicting no change", "least_change_taken_as_resolved": "0.95 eV"}, "conduction offset": {"bar": "missed, with a mean error in a change of 0.70 eV, against a bar of 0.35 and 1.42 for predicting no change", "least_change_taken_as_resolved": "0.95 eV"}}}, "warnings": ["Nothing tests how far the two crystals would react in time, or whether this interface could be grown. Other faces, endings or oxygen contents can give very different values."], "caution": "Some of these results are doubtful; see the notes after them.", "substrate": {"formula": "InN", "space_group": "P6_3mc", "lattice_lengths_A": [3.54, 3.54, 5.723], "face": "(10-10)", "cells_in_the_ending": 1, "outer_planes_before_relaxing": "InN, InN at 1.0 Å", "on_the_relaxed_bare_face": "each element's outermost atom lies at a depth of 0.0 Å for N and 0.3 Å for In", "hse06_gap_eV": 0.68, "r2scan_rvv10_gap_without_spin_orbit_coupling_eV": 0.04, "spin_orbit_coupling_included": true, "bare_ionisation_energy_eV": 5.9, "bare_electron_affinity_eV": 5.21}, "film": {"formula": "CoAsS", "space_group": "Pca2_1", "lattice_lengths_A": [5.544, 5.55, 5.539], "face": "(010)", "cells_in_the_ending": 1, "outer_planes_before_relaxing": "S₂, Co₂ at 0.6 Å, As₂ at 1.3 Å, As₂ at 2.8 Å", "on_the_relaxed_bare_face": "each element's outermost atom lies at a depth of 0.0 Å for S, 0.7 Å for Co and 1.2 Å for As", "note": "The lattice lengths are the unstrained crystal's, and the bare levels the strained film's.", "hse06_gap_eV": 1.78, "r2scan_rvv10_gap_without_spin_orbit_coupling_eV": 1.12, "spin_orbit_coupling_included": true, "bare_ionisation_energy_eV": 6.08, "bare_electron_affinity_eV": 4.3}, "fit": "2 cells of CoAsS(010) on 3 of InN(10-10), with [100] along [0001], in 60.8 Å² and 192 atoms; the film is strained by +3.2% and −4.1% in the plane and +0.4% along its normal", "values": {"valence_offset_eV": 0.5, "conduction_offset_eV": 1.6, "work_of_separation_J_per_m2": 1.42, "shortest_distance_across_A": 1.71, "interface_dipole_eV": 0.69, "alignment": "staggered (type II), with the lower conduction edge in InN and the higher valence edge in CoAsS"}, "standard_errors": {"valence_offset_eV": 0.2, "conduction_offset_eV": 0.2, "interface_dipole_eV": 0.2}, "definitions": {"valence_offset_eV": "The film's valence edge less the substrate's.", "conduction_offset_eV": "The film's conduction edge less the substrate's.", "work_of_separation_J_per_m2": "The energy to part the interface into two relaxed slabs, with the film still strained.", "shortest_distance_across_A": "The shortest distance between an atom of the substrate and one of the film.", "interface_dipole_eV": "How far joining raises the film's levels against the substrate's, from where a common vacuum level puts them.", "standard_errors": "Rough allowances for tied endings, a field in a slab, charge in r²SCAN's bands or a semimetal's gap on the k-mesh. They aren't statistical, and leave out the method's own error."}, "search": ["the learned potential PET-MAD, with D3's dispersion, relaxed 32 placings, and has a work of separation of 1.43 J/m² for this one", "InN ends, before relaxing and in one cell of its face, in InN, InN at 1.0 Å", "CoAsS ends, before relaxing and in one cell of its face, in S₂, Co₂ at 0.6 Å, As₂ at 1.3 Å, As₂ at 2.8 Å"], "other_endings": [], "bonding": "shortest distance across 1.71 Å (S–N, the film's atom first); contacts within 1.17 times their covalent radii and 0.7 Å of both atoms' shortest: S–N 1.6 per nm² at 1.71 Å, Co–N 1.6 per nm² at 2.24 Å, Co–In 1.6 per nm² at 2.51 Å, S–In 4.9 per nm² at 2.54–2.76 Å", "structure": {"cell_A": [[0.0, 5.723, 0.0], [-10.621, 0.0, 0.0], [0.0, 0.0, 60.48]], "symbols": "In N In N In N In N In N In N In N In N In N In N In N In N In N In N In N In N In N In N In N In N In N In N In N In N In N In N In N In N In N In N In N In N In N In N In N In N In N In N In N In N In N In N In N In N In N In N In N In N S S Co Co As As As As Co Co S S S S Co Co As As As As Co Co S S S S Co Co As As As As Co Co S S S S Co Co As As As As Co Co S S S S Co Co As As As As Co Co S S S S Co Co As As As As Co Co S S S S Co Co As As As As Co Co S S S S Co Co As As As As Co Co S S", "substrate_atoms": 96, "positions_from_the_learned_potential_A": [[-5.31, 5.55, 8.04], [-5.31, 3.54, 7.75], [-7.08, 2.88, 8.68], [-7.08, 0.72, 8.76], [-3.54, 5.71, 10.86], [-3.54, 3.56, 10.8], [-5.31, 2.89, 11.81], [-5.31, 0.71, 11.82], [-5.31, 0.01, 13.87], [-5.31, 3.57, 13.87], [-7.08, 2.87, 14.89], [-7.08, 0.7, 14.89], [-3.54, 0.01, 16.93], [-3.54, 3.57, 16.93], [-5.31, 2.87, 17.96], [-5.31, 0.7, 17.96], [-5.31, 0.01, 20.0], [-5.31, 3.57, 20.0], [-7.08, 2.87, 21.02], [-7.08, 0.7, 21.02], [-3.54, 0.01, 23.07], [-3.54, 3.57, 23.07], [-5.31, 2.87, 24.09], [-5.31, 0.7, 24.09], [-5.3, 0.01, 26.11], [-5.31, 3.58, 26.09], [-7.07, 2.86, 27.06], [-7.08, 0.7, 27.12], [-3.5, 5.72, 29.2], [-3.62, 3.57, 29.04], [-5.32, 2.86, 30.2], [-5.34, 0.53, 30.27], [-1.77, 5.55, 8.04], [-1.77, 3.54, 7.75], [-3.54, 2.88, 8.68], [-3.54, 0.72, 8.76], [-0.0, 5.71, 10.86], [-0.0, 3.56, 10.8], [-1.77, 2.89, 11.81], [-1.77, 0.71, 11.82], [-1.77, 0.01, 13.87], [-1.77, 3.57, 13.87], [-3.54, 2.87, 14.89], [-3.54, 0.7, 14.89], [-0.0, 0.01, 16.93], [-0.0, 3.57, 16.93], [-1.77, 2.87, 17.96], [-1.77, 0.7, 17.96], [-1.77, 0.01, 20.0], [-1.77, 3.57, 20.0], [-3.54, 2.87, 21.02], [-3.54, 0.7, 21.02], [-0.0, 0.01, 23.07], [-0.0, 3.57, 23.07], [-1.77, 2.87, 24.09], [-1.77, 0.7, 24.09], [-1.73, 0.04, 26.17], [-1.75, 3.59, 26.12], [-3.55, 2.86, 27.05], [-3.54, 0.7, 27.16], [-10.6, 0.12, 29.51], [-0.01, 3.66, 29.21], [-1.85, 2.92, 30.04], [-1.96, 0.86, 30.41], [-8.85, 5.55, 8.04], [-8.85, 3.54, 7.75], [-0.0, 2.88, 8.68], [-0.0, 0.72, 8.76], [-7.08, 5.71, 10.86], [-7.08, 3.56, 10.8], [-8.85, 2.89, 11.81], [-8.85, 0.71, 11.82], [-8.85, 0.01, 13.87], [-8.85, 3.57, 13.87], [-10.62, 2.87, 14.89], [-10.62, 0.7, 14.89], [-7.08, 0.01, 16.93], [-7.08, 3.57, 16.93], [-8.85, 2.87, 17.96], [-8.85, 0.7, 17.96], [-8.85, 0.01, 20.0], [-8.85, 3.57, 20.0], [-10.62, 2.87, 21.02], [-10.62, 0.7, 21.02], [-7.08, 0.01, 23.07], [-7.08, 3.57, 23.07], [-8.85, 2.87, 24.09], [-8.85, 0.7, 24.09], [-8.9, 0.03, 26.15], [-8.87, 3.58, 26.13], [-0.01, 2.9, 27.16], [-10.61, 0.72, 27.34], [-7.15, 5.7, 29.12], [-7.03, 3.54, 29.07], [-8.81, 2.85, 30.02], [-8.61, 0.8, 30.43], [-0.29, 2.74, 52.73], [-8.26, 1.35, 52.73], [-7.55, 3.36, 52.04], [-10.21, 0.73, 52.04], [-9.62, 4.18, 51.51], [-1.65, 5.63, 51.51], [-1.66, 2.76, 49.97], [-9.63, 1.32, 49.97], [-10.24, 3.52, 49.25], [-7.59, 0.56, 49.25], [-8.22, 4.17, 48.65], [-0.26, 5.64, 48.65], [-0.26, 2.79, 47.22], [-8.22, 1.29, 47.22], [-7.6, 3.45, 46.59], [-10.25, 0.64, 46.59], [-9.65, 4.17, 45.86], [-1.68, 5.64, 45.86], [-1.68, 2.78, 44.43], [-9.65, 1.31, 44.43], [-10.25, 3.5, 43.7], [-7.6, 0.58, 43.7], [-8.22, 4.16, 43.08], [-0.25, 5.66, 43.08], [-0.26, 2.79, 41.64], [-8.22, 1.29, 41.64], [-7.6, 3.45, 41.02], [-10.25, 0.64, 41.02], [-9.65, 4.17, 40.29], [-1.68, 5.64, 40.29], [-1.68, 2.78, 38.86], [-9.65, 1.31, 38.86], [-10.25, 3.5, 38.13], [-7.6, 0.58, 38.13], [-8.22, 4.16, 37.5], [-0.25, 5.66, 37.5], [-0.27, 2.77, 36.12], [-8.2, 1.29, 36.05], [-7.58, 3.42, 35.46], [-10.24, 0.64, 35.49], [-9.64, 4.17, 34.85], [-1.7, 5.64, 34.73], [-1.67, 2.72, 33.31], [-9.65, 1.29, 33.29], [-10.24, 3.49, 32.79], [-7.67, 0.53, 32.46], [-8.33, 4.17, 32.12], [-0.27, 5.44, 32.19], [-5.6, 2.74, 52.73], [-2.94, 1.35, 52.73], [-2.24, 3.36, 52.04], [-4.89, 0.73, 52.04], [-4.31, 4.18, 51.51], [-6.96, 5.63, 51.51], [-6.97, 2.76, 49.97], [-4.32, 1.32, 49.97], [-4.93, 3.52, 49.25], [-2.28, 0.56, 49.25], [-2.91, 4.17, 48.65], [-5.57, 5.64, 48.65], [-5.57, 2.79, 47.22], [-2.91, 1.29, 47.22], [-2.28, 3.45, 46.59], [-4.94, 0.64, 46.59], [-4.34, 4.17, 45.86], [-6.99, 5.64, 45.86], [-6.99, 2.78, 44.43], [-4.34, 1.31, 44.43], [-4.94, 3.5, 43.7], [-2.29, 0.58, 43.7], [-2.91, 4.16, 43.08], [-5.57, 5.66, 43.08], [-5.57, 2.79, 41.64], [-2.91, 1.29, 41.64], [-2.28, 3.45, 41.02], [-4.94, 0.64, 41.02], [-4.34, 4.17, 40.29], [-6.99, 5.64, 40.29], [-6.99, 2.78, 38.86], [-4.34, 1.31, 38.86], [-4.94, 3.5, 38.13], [-2.29, 0.58, 38.13], [-2.91, 4.16, 37.5], [-5.57, 5.66, 37.5], [-5.56, 2.81, 36.07], [-2.92, 1.3, 36.07], [-2.29, 3.42, 35.48], [-4.93, 0.68, 35.4], [-4.34, 4.2, 34.72], [-6.98, 5.64, 34.67], [-6.96, 2.74, 33.19], [-4.29, 1.39, 33.16], [-4.92, 3.59, 32.57], [-2.22, 0.52, 32.51], [-2.92, 4.18, 32.05], [-5.64, 5.68, 31.84]], "relaxed_positions_A": [[-5.31, 5.55, 8.04], [-5.31, 3.54, 7.75], [-7.08, 2.88, 8.68], [-7.08, 0.72, 8.76], [-3.54, 5.71, 10.86], [-3.54, 3.56, 10.8], [-5.31, 2.89, 11.81], [-5.31, 0.71, 11.82], [-5.31, 0.01, 13.87], [-5.31, 3.57, 13.87], [-7.08, 2.87, 14.89], [-7.08, 0.7, 14.89], [-3.54, 0.01, 16.93], [-3.54, 3.57, 16.93], [-5.31, 2.87, 17.96], [-5.31, 0.7, 17.96], [-5.31, 0.01, 20.0], [-5.31, 3.57, 20.0], [-7.08, 2.87, 21.02], [-7.08, 0.7, 21.02], [-3.54, 0.01, 23.07], [-3.54, 3.57, 23.07], [-5.31, 2.87, 24.09], [-5.31, 0.7, 24.09], [-5.3, 0.0, 26.12], [-5.32, 3.58, 26.08], [-7.07, 2.86, 27.07], [-7.08, 0.7, 27.11], [-3.5, 5.72, 29.21], [-3.63, 3.58, 29.03], [-5.32, 2.86, 30.23], [-5.35, 0.54, 30.28], [-1.77, 5.55, 8.04], [-1.77, 3.54, 7.75], [-3.54, 2.88, 8.68], [-3.54, 0.72, 8.76], [-0.0, 5.71, 10.86], [-0.0, 3.56, 10.8], [-1.77, 2.89, 11.81], [-1.77, 0.71, 11.82], [-1.77, 0.01, 13.87], [-1.77, 3.57, 13.87], [-3.54, 2.87, 14.89], [-3.54, 0.7, 14.89], [0.0, 0.01, 16.93], [0.0, 3.57, 16.93], [-1.77, 2.87, 17.96], [-1.77, 0.7, 17.96], [-1.77, 0.01, 20.0], [-1.77, 3.57, 20.0], [-3.54, 2.87, 21.02], [-3.54, 0.7, 21.02], [0.0, 0.01, 23.07], [0.0, 3.57, 23.07], [-1.77, 2.87, 24.09], [-1.77, 0.7, 24.09], [-1.74, 0.03, 26.18], [-1.75, 3.59, 26.12], [-3.56, 2.86, 27.05], [-3.55, 0.7, 27.16], [-10.61, 0.12, 29.51], [-0.01, 3.67, 29.22], [-1.86, 2.94, 30.04], [-1.92, 0.86, 30.36], [-8.85, 5.55, 8.04], [-8.85, 3.54, 7.75], [0.0, 2.88, 8.68], [-0.0, 0.72, 8.76], [-7.08, 5.71, 10.86], [-7.08, 3.56, 10.8], [-8.85, 2.89, 11.81], [-8.85, 0.71, 11.82], [-8.85, 0.01, 13.87], [-8.85, 3.57, 13.87], [-10.62, 2.87, 14.89], [-10.62, 0.7, 14.89], [-7.08, 0.01, 16.93], [-7.08, 3.57, 16.93], [-8.85, 2.87, 17.96], [-8.85, 0.7, 17.96], [-8.85, 0.01, 20.0], [-8.85, 3.57, 20.0], [-10.62, 2.87, 21.02], [-10.62, 0.7, 21.02], [-7.08, 0.01, 23.07], [-7.08, 3.57, 23.07], [-8.85, 2.87, 24.09], [-8.85, 0.7, 24.09], [-8.9, 0.03, 26.16], [-8.88, 3.58, 26.13], [-0.01, 2.9, 27.17], [-10.62, 0.72, 27.32], [-7.14, 5.7, 29.13], [-7.02, 3.56, 29.07], [-8.8, 2.86, 30.02], [-8.64, 0.8, 30.39], [-0.28, 2.74, 52.76], [-8.24, 1.36, 52.76], [-7.54, 3.37, 52.07], [-10.19, 0.73, 52.07], [-9.6, 4.18, 51.54], [-1.64, 5.64, 51.54], [-1.65, 2.77, 50.0], [-9.62, 1.33, 50.0], [-10.23, 3.53, 49.28], [-7.57, 0.57, 49.28], [-8.21, 4.18, 48.68], [-0.24, 5.65, 48.68], [-0.24, 2.8, 47.25], [-8.21, 1.3, 47.25], [-7.58, 3.45, 46.63], [-10.24, 0.65, 46.63], [-9.64, 4.18, 45.89], [-1.67, 5.65, 45.9], [-1.67, 2.78, 44.46], [-9.64, 1.32, 44.46], [-10.24, 3.51, 43.73], [-7.58, 0.59, 43.73], [-8.21, 4.16, 43.11], [-0.24, 5.66, 43.11], [-0.24, 2.8, 41.68], [-8.21, 1.3, 41.67], [-7.58, 3.45, 41.05], [-10.24, 0.65, 41.05], [-9.64, 4.18, 40.32], [-1.67, 5.65, 40.32], [-1.67, 2.78, 38.89], [-9.64, 1.32, 38.89], [-10.24, 3.51, 38.16], [-7.58, 0.59, 38.16], [-8.21, 4.16, 37.53], [-0.24, 5.66, 37.53], [-0.26, 2.78, 36.14], [-8.19, 1.29, 36.08], [-7.57, 3.42, 35.47], [-10.24, 0.64, 35.51], [-9.62, 4.17, 34.88], [-1.69, 5.65, 34.77], [-1.68, 2.73, 33.35], [-9.64, 1.28, 33.33], [-10.24, 3.5, 32.83], [-7.66, 0.53, 32.5], [-8.33, 4.17, 32.15], [-0.28, 5.45, 32.23], [-5.59, 2.74, 52.76], [-2.93, 1.36, 52.76], [-2.23, 3.37, 52.07], [-4.88, 0.73, 52.07], [-4.29, 4.18, 51.54], [-6.95, 5.64, 51.54], [-6.96, 2.77, 50.0], [-4.31, 1.33, 50.0], [-4.92, 3.53, 49.28], [-2.26, 0.57, 49.28], [-2.9, 4.18, 48.68], [-5.55, 5.65, 48.68], [-5.55, 2.8, 47.25], [-2.9, 1.3, 47.25], [-2.27, 3.45, 46.63], [-4.93, 0.65, 46.63], [-4.32, 4.18, 45.89], [-6.98, 5.65, 45.9], [-6.98, 2.78, 44.46], [-4.33, 1.32, 44.46], [-4.93, 3.51, 43.73], [-2.27, 0.59, 43.73], [-2.9, 4.16, 43.11], [-5.55, 5.66, 43.11], [-5.55, 2.8, 41.68], [-2.9, 1.3, 41.67], [-2.27, 3.45, 41.05], [-4.93, 0.65, 41.05], [-4.32, 4.18, 40.32], [-6.98, 5.65, 40.32], [-6.98, 2.78, 38.89], [-4.33, 1.32, 38.89], [-4.93, 3.51, 38.16], [-2.27, 0.59, 38.16], [-2.9, 4.16, 37.53], [-5.55, 5.66, 37.53], [-5.54, 2.81, 36.09], [-2.92, 1.31, 36.1], [-2.28, 3.45, 35.5], [-4.93, 0.66, 35.44], [-4.33, 4.2, 34.75], [-6.96, 5.64, 34.7], [-6.94, 2.74, 33.22], [-4.3, 1.38, 33.17], [-4.93, 3.59, 32.6], [-2.22, 0.53, 32.55], [-2.92, 4.19, 32.06], [-5.64, 5.68, 31.86]], "largest_force_eV_per_A": 0.033}, "notes_on_the_results": {"warnings": ["r²SCAN all but closes InN's gap, so its edges are less sure.", "In r²SCAN's narrower gaps the two crystals' bands overlap, so charge that passes between them may make the offsets too small."]}, "run_times": ["structure search with the learned potential PET-MAD and D3 (192 atoms): 354 s on 16 vCPUs (AMD EPYC).", "r²SCAN+rVV10 potentials and edges of a bulk crystal in our DFT code, 2 runs (4 to 12 atoms): 4 to 11 s each on 16 vCPUs (AMD EPYC, Intel Xeon).", "HSE06 band edges of a bulk crystal in our DFT code, 2 runs (4 to 12 atoms): 6 to 16 s each on 16 vCPUs (AMD EPYC).", "r²SCAN+rVV10 relaxation of a slab in our DFT code, 3 runs (96 to 192 atoms): 60 to 977 s each on 16 vCPUs (AMD EPYC, Intel Xeon).", "r²SCAN+rVV10 single point of a slab in our DFT code, 3 runs (96 to 192 atoms): 32 to 457 s each on 16 vCPUs (AMD EPYC, Intel Xeon)."]}